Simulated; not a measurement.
{"material": "perovskite BaTiO₃ with 6 Ca for Ba in 8 formula units, with its cations in a quasi-random order, stress-free", "wanted": "its energy against competing phases", "series": ["perovskite BaTiO₃ with n times 1 Ca for Ba, with its cations in a quasi-random order, stress-free: the share changes", "perovskite ATiO₃ with 6 Ca for A in 8 formula units, with its cations in a quasi-random order, stress-free: A changes", "perovskite BaTiO₃ with 6 M for Ba in 8 formula units, with its cations in a quasi-random order, stress-free: M changes", "perovskite BaMO₃ with 6 Ca for Ba in 8 formula units, with its cations in a quasi-random order, stress-free: M changes"], "method": "Plane-wave PAW DFT in VASP 6.6.1 (a patched build, r10), at 0 K and without spin, in a neutral periodic cell, Ba₂Ca₆Ti₈O₂₄. It has a cutoff of 600 eV, mostly the GW potentials, a correction for Pulay stress, and 8 k-points, moved a quarter of a step off Γ. Its cations' order is the one in that cell whose pair correlations are nearest to a random alloy's. The learned potential PET-MAD searched for distortions from 34 shaken starts, and PBEsol relaxed its lowest 2 minima and went on from the lowest. As the cell repeats, its remaining Ba atoms form endless rows of sites under 4 Å apart. Each functional relaxed the atoms and the lattice itself, and went on downhill wherever a vibration at Γ was unstable, alone or with a strain, whose stiffness was taken from the learned potential. So only distortions with this cell's period were tried. Each other phase has its own search and relaxations, in a cell and on a k-mesh of its own. HSE06's energies are for the r²SCAN+rVV10 structures, as PBEsol's on a fine k-mesh plus the hybrid's change from it on a coarse one.", "definitions": "A formula unit is that of the undoped host, BaTiO₃, with its share of any added or missing atoms. Energies have no zero-point or thermal part, and no surfaces. A cell's framework is the bonds of the cations on Ti's sites, up to 1.3 times each one's mean length. The cell counts as its phase while it keeps most of the ideal framework's bonds, gains few others, and keeps roughly its shape, so it may be tilted, distorted, or rebuilt around a dopant. Coordinations are Hoppe's effective ones. Other compounds of these elements, which weren't tried, may lie lower.", "known_errors": ["These energies have no check against measurements for such oxides.", "In four cases, finer k-meshes moved these energies by up to 1.5 meV per formula unit (6% of that difference), and HSE06's by up to 4 meV (1% of that one).", "A doped cell is one arrangement, and not an average over them. So the arrangement, and the cell's shape, can decide the sign of a change, and of a trend with the share.", "The learned potential slightly favours polar forms. Of the first 135 cells that were searched again from another seed, two ended lower, by 1 and 4 meV per formula unit. "], "a_formula_unit_could_split_into": {"perovskite BaTiO₃": 0.25, "perovskite CaTiO₃": 0.75}, "its energy over the compounds into which it could split, in meV per formula unit": {"r²SCAN+rVV10": 122.7, "PBEsol": 109.2, "LDA": 128.1, "HSE06": 106.3, "methods_agree_on_the_sign": "yes"}, "each_phase_in_r²SCAN+rVV10": {"perovskite": {"space_group": "P4_2mc", "a_b_c_A": [3.855, 3.855, 3.908], "volume_per_formula_unit_A3": 58.08, "mean_bond_A_and_coordination": {"Ca": [2.503, 8.1], "Ba": [2.778, 11.0], "Ti": [1.94, 5.5]}, "framework's_bonds": {"ideal": 48, "lost": 0, "new": 0}, "largest_shift_from_an_ideal_site_A": 0.45, "HSE06_gap_eV": 3.73}, "perovskite BaTiO₃": {"space_group": "R3m", "a_b_c_A": [4.005, 4.005, 4.007], "volume_per_formula_unit_A3": 64.27, "mean_bond_A_and_coordination": {"Ba": [2.829, 11.9], "Ti": [1.952, 5.1]}, "framework's_bonds": {"ideal": 24, "lost": 0, "new": 0}, "largest_shift_from_an_ideal_site_A": 0.19, "HSE06_gap_eV": 3.87}, "perovskite CaTiO₃": {"space_group": "Pnma", "a_b_c_A": [3.813, 3.813, 3.802], "volume_per_formula_unit_A3": 55.25, "mean_bond_A_and_coordination": {"Ca": [2.462, 7.7], "Ti": [1.953, 6.0]}, "framework's_bonds": {"ideal": 24, "lost": 0, "new": 0}, "largest_shift_from_an_ideal_site_A": 0.44, "HSE06_gap_eV": 3.97}}, "run_times": ["a search with the learned potential PET-MAD, 3 runs (20 to 40 atoms): 81 to 167 s each on 16 vCPUs (AMD EPYC).", "PBEsol relaxation in VASP, 3 runs (40 atoms): 253 to 368 s each on 32 vCPUs (AMD EPYC).", "PBEsol forces on displaced atoms in VASP, 3 runs (40 atoms): 967 to 1,832 s each on 32 vCPUs (AMD EPYC, Intel Xeon).", "r²SCAN+rVV10 relaxation in VASP (40 atoms): 1,053 s on 32 vCPUs (Intel Xeon).", "PBEsol permittivity and Born charges by perturbation theory in VASP, 2 runs (40 atoms): 1,741 to 1,987 s each on 32 vCPUs (AMD EPYC).", "r²SCAN+rVV10 forces on displaced atoms in VASP, 3 runs (40 atoms): 949 to 1,329 s each on 32 vCPUs (AMD EPYC, Intel Xeon).", "r²SCAN+rVV10 relaxation under constant forces in VASP, 2 runs (40 atoms): 915 to 1,668 s each on 32 vCPUs (AMD EPYC).", "r²SCAN+rVV10 levels on a fine mesh in VASP (40 atoms): 772 s on 32 vCPUs (AMD EPYC).", "PBEsol relaxation under constant forces in VASP (40 atoms): 830 s on 32 vCPUs (AMD EPYC).", "PBEsol levels on a fine mesh in VASP, 2 runs (40 atoms): 311 to 507 s each on 32 vCPUs (Intel Xeon).", "LDA relaxation in VASP (40 atoms): 397 s on 32 vCPUs (AMD EPYC).", "LDA forces on displaced atoms in VASP, 2 runs (40 atoms): 291 to 840 s each on 32 vCPUs (AMD EPYC, Intel Xeon).", "LDA permittivity and Born charges by perturbation theory in VASP (40 atoms): 2,192 s on 32 vCPUs (AMD EPYC).", "LDA relaxation under constant forces in VASP (40 atoms): 582 s on 32 vCPUs (AMD EPYC).", "LDA levels on a fine mesh in VASP (40 atoms): 595 s on 32 vCPUs (AMD EPYC).", "HSE06 single point in VASP, 3 runs (20 to 40 atoms): 410 to 828 s each on 32 vCPUs (AMD EPYC, Intel Xeon).", "dielectric-dependent hybrid single point in VASP (40 atoms): 1,136 s on 32 vCPUs (Intel Xeon).", "PBEsol relaxation in VASP, 6 runs (20 atoms): 103 to 265 s each on 16 vCPUs (AMD EPYC, Intel Xeon).", "PBEsol forces on displaced atoms in VASP, 4 runs (20 atoms): 582 to 845 s each on 16 vCPUs (AMD EPYC).", "r²SCAN+rVV10 relaxation in VASP, 2 runs (20 atoms): 628 to 630 s each on 16 vCPUs (AMD EPYC).", "PBEsol permittivity and Born charges by perturbation theory in VASP, 2 runs (20 atoms): 872 to 1,120 s each on 16 vCPUs (AMD EPYC, Intel Xeon).", "r²SCAN+rVV10 forces on displaced atoms in VASP, 5 runs (20 atoms): 498 to 1,066 s each on 16 vCPUs (AMD EPYC, Intel Xeon).", "LDA relaxation in VASP, 2 runs (20 atoms): 141 to 174 s each on 16 vCPUs (AMD EPYC, Intel Xeon).", "LDA forces on displaced atoms in VASP, 3 runs (20 atoms): 151 to 623 s each on 16 vCPUs (AMD EPYC).", "PBEsol levels on a fine mesh in VASP, 2 runs (20 atoms): 107 to 291 s each on 16 vCPUs (AMD EPYC, Intel Xeon)."]}